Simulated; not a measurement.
{"material": "P4/mbm Nb₃B₂(100) on R-3m BaNiF₆(11-20)", "family": "metals on semiconductors and insulators", "design": {"substrate": "BaNiF6", "film": "Nb3B2", "fit": 1}, "method": "One abrupt interface between two stoichiometric slabs in vacuum, at 0 K, with the film strained to the substrate. Indices are on the axes of each space group's standard setting. Each crystal was relaxed beforehand in r²SCAN+rVV10 in VASP. The learned potential PET-MAD ranked its faces and endings, and with D3 chose the arrangement, and but for magnetic metals and some other magnets set the film's thinning and inner displacements and each slab's far face, which DFT holds as they are. r²SCAN+rVV10 in our DFT code (PAW, 480 eV, dipole correction) relaxed up to 6 Å on each side of the interface, and the same atoms of each slab alone, for up to three pairs of endings. The values are those of the pair with the highest work of separation less the cost of its two cuts, which is the potential's less what the bare slabs gain in DFT. Band edges are those of the unstrained bulk crystals in HSE06, plus any spin–orbit shift from r²SCAN in VASP, lined up by the atoms' potentials in each slab's middle, and followed to the interface along any field there.", "check_against_measurements": {"summary": "The barriers were compared with published measurements on 249 pairs, whatever face was measured and with a pair's two barriers related by its measured gap, and were 0.45 eV off for electrons and 0.53 for holes (root mean square), with the largest misses on wide gaps. Their differences between two substrates under one metal beat predicting none, though for electrons only narrowly without the gaps of over 5 eV, but those between two metals on one substrate didn't: they were 0.44 eV off against 0.38, though 70% of those measured at 0.2 eV or more had the right sign. The works were compared with those of 62 pairs, mostly from liquid drops on ceramics or glass and then raised by 28% (the median by which the solid metals' calculated surface energies exceed their liquids' measured surface tensions), and were 0.76 J/m² too high on average, most of all on nitrides, SiC and diamond, and their differences were worse than predicting none (1.04 against 0.54 J/m²). The dipole is unchecked. Where two metals' barriers were calculated to differ by 0.65 eV or more, the measured difference was typically a third of that, so a ranking of metals is the calculation's, and may not hold in real contacts. The 25 electron barriers that were calculated at 0.6 eV or less, with 1.5 eV or more for holes, were 0.5 eV too low on average. About a fifth of the library was added after this comparison: most of its magnets, ordered alloys and semimetals, every crystal of over 24 atoms, and those with Pr, Nd or a noble gas. Eleven electron barriers with those metals, seven of them Cr's, were then 0.77 eV off, or 0.43 without Cr on BN, which was 2.2 eV too low. Three more were stopped unfinished.", "properties": {"electron barrier": {"bar": "missed, with an error in a change of substrate of 0.63 eV, against a bar of 0.40 and 1.31 for predicting no change", "least_change_taken_as_resolved": "0.65 eV"}, "hole barrier": {"bar": "missed, with an error in a change of substrate of 0.80 eV, against a bar of 0.40 and 1.71 for predicting no change", "least_change_taken_as_resolved": "0.8 eV"}}, "failed": {"a barrier's change between two metals on one substrate": "an error of 0.44 eV, against a bar of 0.40 and 0.38 for predicting no change", "work of separation": "an error in a change of 1.04 J/m², against a bar of 0.45 and 0.54 for predicting no change"}}, "known_limit": "Against measurements of liquid metals on crystals with a gap, this method's works of separation did worse than predicting no change. They are those of ideal, clean faces, and can be many times the measured ones, above all on diamond, SiC and nitrides.", "warnings": ["Nothing tests how far the two crystals would react in time, or whether this interface could be grown. Other faces, endings or oxygen contents can give very different values."], "caution": "Some of these results are doubtful; see the notes after them.", "substrate": {"formula": "BaNiF6", "space_group": "R-3m", "lattice_lengths_A": [7.248, 7.248, 6.913], "face": "(11-20)", "cells_in_the_ending": 1, "outer_planes_before_relaxing": "F₂, BaNiF₂ at 1.2 Å, F₂ at 2.5 Å", "on_the_relaxed_bare_face": "each element's outermost atom lies at a depth of 0.0 Å for F, 1.2 Å for Ni and 1.3 Å for Ba", "hse06_gap_eV": 3.98, "r2scan_rvv10_gap_without_spin_orbit_coupling_eV": 2.13, "spin_orbit_coupling_included": true, "bare_ionisation_energy_eV": 10.6, "bare_electron_affinity_eV": 6.62}, "film": {"formula": "Nb3B2", "space_group": "P4/mbm", "lattice_lengths_A": [6.195, 6.195, 3.289], "face": "(100)", "cells_in_the_ending": 1, "outer_planes_before_relaxing": "Nb, B at 0.5 Å, Nb at 1.1 Å, B at 1.8 Å", "on_the_relaxed_bare_face": "each element's outermost atom lies at a depth of 0.0 Å for Nb and 0.5 Å for B", "note": "The lattice lengths are the unstrained crystal's, and the bare levels the strained film's.", "bare_work_function_eV": 3.95}, "fit": "3 cells of Nb₃B₂(100) on 2 of BaNiF₆(11-20), with [011] along [0001], in 57.9 Å² and 140 atoms; the film is strained by −1.4% and −4.0% in the plane and +1.5% along its normal", "values": {"electron_barrier_eV": 0.48, "hole_barrier_eV": 3.5, "work_of_separation_J_per_m2": 4.45, "shortest_distance_across_A": 1.93, "interface_dipole_eV": -3.15}, "standard_errors": {"electron_barrier_eV": 0.2, "hole_barrier_eV": 0.2, "interface_dipole_eV": 0.2}, "definitions": {"electron_barrier_eV": "The substrate's conduction edge less the Fermi level.", "hole_barrier_eV": "The Fermi level less the substrate's valence edge.", "work_of_separation_J_per_m2": "The energy to part the interface into two relaxed slabs, with the film still strained.", "shortest_distance_across_A": "The shortest distance between an atom of the substrate and one of the film.", "interface_dipole_eV": "How far joining raises the film's levels against the substrate's, from where a common vacuum level puts them.", "standard_errors": "Rough allowances for tied endings, a field in a slab, charge in r²SCAN's bands or a semimetal's gap on the k-mesh. They aren't statistical, and leave out the method's own error."}, "search": ["the learned potential PET-MAD, with D3's dispersion, relaxed 30 placings of 3 pairs of endings, and has a work of separation of 4.77 J/m² for this one", "BaNiF₆ ends, before relaxing and in one cell of its face, in F₂, BaNiF₂ at 1.2 Å, F₂ at 2.5 Å", "Nb₃B₂ ends, before relaxing and in one cell of its face, in Nb, B at 0.5 Å, Nb at 1.1 Å, B at 1.8 Å"], "other_endings": ["in the same DFT with Nb₃B₂ ending in Nb, B at 0.7 Å, Nb at 1.1 Å, Nb at 2.0 Å, which ranks 0.65 J/m² behind: electron barrier 0.48 eV, hole barrier 3.50 eV, dipole −3.63 eV and work of separation 4.15 J/m², with a bare work function of 3.46 eV for Nb₃B₂ and Nb–F nearest across (its joined cell's furthest atom, of F, moved 2.63 Å; less sure, for charge in r²SCAN's own bands, a rearranged joined cell and the start of a reaction or of mixing)", "in the same DFT with Nb₃B₂ ending in B, Nb at 0.5 Å, Nb at 1.3 Å, B at 1.8 Å, which ranks 1.36 J/m² behind: electron barrier 0.50 eV, hole barrier 3.48 eV, dipole −2.58 eV and work of separation 3.41 J/m², with a bare work function of 4.54 eV for Nb₃B₂ and Nb–F nearest across (its joined cell's furthest atom, of F, moved 2.37 Å; less sure, for charge in r²SCAN's own bands, a rearranged joined cell and the start of a reaction or of mixing)"], "bonding": "shortest distance across 1.93 Å (Nb–F, the film's atom first); contacts within 1.17 times their covalent radii and 0.7 Å of both atoms' shortest: Nb–F 20.7 per nm² at 1.93–2.26 Å", "structure": {"cell_A": [[3.335, 6.056, 0.0], [-6.219, 6.056, 0.0], [0.0, 0.0, 44.8]], "symbols": "F F Ba Ni F F F F F F Ba Ni F F F F F F Ba Ni F F F F F F Ba Ni F F F F F F Ba Ni F F F F F F Ba Ni F F F F F F Ba Ni F F F F F F Ba Ni F F F F F F Ba Ni F F F F F F Ba Ni F F F F Nb B Nb B Nb Nb B Nb B Nb Nb B Nb B Nb Nb B Nb B Nb Nb B Nb B Nb Nb B Nb B Nb Nb B Nb B Nb Nb B Nb B Nb Nb B Nb B Nb Nb B Nb B Nb Nb B Nb B Nb Nb B Nb B Nb", "substrate_atoms": 80, "positions_from_the_learned_potential_A": [[-3.46, 9.73, 6.97], [0.54, 2.41, 7.0], [-1.44, 6.06, 8.34], [1.67, 3.03, 8.2], [-3.77, 7.48, 8.16], [0.89, 4.64, 8.2], [0.56, 2.43, 9.48], [-3.41, 9.68, 9.46], [-2.71, 6.65, 10.68], [-0.19, 5.48, 10.69], [-0.72, 3.03, 11.89], [0.94, 6.06, 11.93], [1.69, 4.45, 11.91], [-4.58, 7.67, 11.93], [-0.19, 5.47, 13.17], [-2.69, 6.64, 13.17], [-3.41, 9.67, 14.32], [0.53, 2.44, 14.32], [-1.44, 6.06, 15.55], [-4.55, 9.08, 15.55], [-3.81, 7.47, 15.55], [0.93, 4.65, 15.55], [0.53, 2.44, 16.79], [-3.41, 9.67, 16.79], [-2.69, 6.64, 17.94], [-0.19, 5.47, 17.94], [-0.77, 3.04, 18.92], [0.98, 6.03, 19.18], [1.78, 4.42, 19.21], [-4.67, 7.6, 19.49], [-0.13, 5.31, 20.41], [-2.72, 6.56, 20.54], [-2.36, 10.38, 23.56], [0.41, 3.46, 22.92], [-5.66, 6.95, 22.29], [2.09, 3.89, 23.32], [-3.92, 8.3, 24.29], [1.74, 5.56, 22.82], [2.33, 4.39, 25.75], [-4.0, 4.31, 25.73], [-2.02, 3.67, 6.97], [-0.9, 8.47, 7.0], [-0.0, 0.01, 8.34], [-3.11, 3.03, 8.2], [1.0, 7.48, 8.16], [-3.89, 4.64, 8.2], [-0.88, 8.48, 9.48], [-1.97, 3.63, 9.46], [2.07, 6.65, 10.68], [-4.97, 5.48, 10.69], [-2.17, 9.09, 11.89], [-3.83, 6.06, 11.93], [-3.09, 4.45, 11.91], [0.2, 7.67, 11.93], [-4.97, 5.47, 13.17], [2.08, 6.64, 13.17], [-1.97, 3.61, 14.32], [-0.91, 8.5, 14.32], [-2.88, 12.11, 15.55], [0.23, 9.08, 15.55], [0.97, 7.47, 15.55], [-3.85, 4.65, 15.55], [-0.91, 8.5, 16.79], [-1.97, 3.61, 16.79], [2.08, 6.64, 17.94], [-4.97, 5.47, 17.94], [-2.15, 9.02, 18.99], [-3.83, 5.99, 19.21], [-3.05, 4.39, 19.15], [0.17, 7.62, 19.28], [-4.89, 5.23, 20.53], [2.12, 6.72, 20.44], [-2.44, 3.72, 22.02], [-1.45, 8.58, 21.85], [-1.06, 5.99, 22.57], [-4.1, 3.99, 22.65], [-0.93, 1.77, 24.47], [-3.56, 5.6, 23.34], [-0.69, 7.92, 24.46], [-0.84, 4.32, 25.67], [2.37, 5.35, 37.83], [0.76, 3.87, 37.31], [0.67, 1.42, 37.0], [-2.26, 11.21, 36.12], [-0.85, 3.35, 35.68], [2.4, 6.39, 34.83], [0.7, 2.06, 34.37], [-2.28, 10.51, 33.71], [-5.55, 6.82, 33.06], [-0.88, 2.5, 32.6], [2.38, 5.53, 31.7], [0.75, 3.8, 31.23], [0.69, 1.42, 30.6], [-2.26, 11.13, 29.93], [-0.85, 3.36, 29.46], [2.41, 6.38, 28.64], [0.71, 2.14, 28.16], [-2.28, 10.5, 27.26], [-5.52, 6.87, 27.03], [-0.89, 2.19, 26.34], [-0.82, 5.35, 37.83], [-2.42, 3.87, 37.31], [0.82, 7.48, 37.0], [0.78, 5.16, 36.12], [-0.7, 9.41, 35.68], [-0.78, 6.39, 34.83], [0.85, 8.11, 34.37], [0.76, 4.45, 33.71], [0.82, 6.82, 33.06], [-0.73, 8.56, 32.6], [-0.81, 5.53, 31.7], [-2.44, 3.8, 31.23], [0.84, 7.48, 30.6], [0.77, 5.08, 29.93], [-0.7, 9.42, 29.46], [-0.78, 6.38, 28.64], [0.86, 8.19, 28.17], [0.73, 4.44, 27.26], [0.84, 6.86, 27.07], [-0.73, 8.26, 26.37], [-4.0, 5.35, 37.83], [-2.27, 9.92, 37.31], [-2.36, 7.48, 37.0], [-2.41, 5.16, 36.12], [-3.89, 9.41, 35.68], [-3.97, 6.39, 34.83], [-2.34, 8.11, 34.37], [-2.43, 4.45, 33.71], [-2.36, 6.82, 33.06], [-3.92, 8.56, 32.6], [-3.99, 5.53, 31.7], [-2.29, 9.85, 31.23], [-2.35, 7.48, 30.6], [-2.41, 5.08, 29.92], [-3.89, 9.42, 29.45], [-3.96, 6.38, 28.63], [-2.34, 8.19, 28.16], [-2.43, 4.44, 27.25], [-2.36, 6.87, 27.03], [-3.92, 8.31, 26.38]], "relaxed_positions_A": [[-3.46, 9.73, 6.97], [0.54, 2.41, 7.0], [-1.44, 6.06, 8.34], [1.67, 3.03, 8.2], [-3.77, 7.48, 8.16], [0.89, 4.64, 8.2], [0.56, 2.43, 9.48], [-3.41, 9.68, 9.46], [-2.71, 6.65, 10.68], [-0.19, 5.48, 10.69], [-0.72, 3.03, 11.89], [0.94, 6.06, 11.93], [1.69, 4.45, 11.91], [-4.58, 7.67, 11.93], [-0.19, 5.47, 13.17], [-2.69, 6.64, 13.17], [-3.41, 9.67, 14.32], [0.53, 2.44, 14.32], [-1.44, 6.06, 15.55], [-4.55, 9.08, 15.55], [-3.81, 7.47, 15.55], [0.93, 4.65, 15.55], [0.53, 2.44, 16.79], [-3.41, 9.67, 16.79], [-2.69, 6.64, 17.94], [-0.19, 5.47, 17.94], [-0.78, 3.06, 18.96], [0.99, 6.03, 19.2], [1.79, 4.42, 19.23], [-4.7, 7.58, 19.55], [-0.12, 5.3, 20.43], [-2.73, 6.53, 20.55], [-2.38, 10.38, 23.51], [0.37, 3.49, 22.96], [-5.68, 6.96, 22.29], [2.07, 3.89, 23.3], [-3.92, 8.3, 24.23], [1.72, 5.55, 22.77], [2.33, 4.38, 25.75], [-4.01, 4.3, 25.73], [-2.02, 3.67, 6.97], [-0.9, 8.47, 7.0], [-0.0, 0.01, 8.34], [-3.11, 3.03, 8.2], [1.0, 7.48, 8.16], [-3.89, 4.64, 8.2], [-0.88, 8.48, 9.48], [-1.97, 3.63, 9.46], [2.07, 6.65, 10.68], [-4.97, 5.48, 10.69], [-2.17, 9.09, 11.89], [-3.83, 6.06, 11.93], [-3.09, 4.45, 11.91], [0.2, 7.67, 11.93], [-4.97, 5.47, 13.17], [2.08, 6.64, 13.17], [-1.97, 3.61, 14.32], [-0.91, 8.5, 14.32], [-2.88, 12.11, 15.55], [0.23, 9.08, 15.55], [0.97, 7.47, 15.55], [-3.85, 4.65, 15.55], [-0.91, 8.5, 16.79], [-1.97, 3.61, 16.79], [2.08, 6.64, 17.94], [-4.97, 5.47, 17.94], [-2.15, 8.99, 19.05], [-3.85, 5.96, 19.24], [-3.08, 4.35, 19.14], [0.18, 7.63, 19.28], [-4.88, 5.13, 20.65], [2.16, 6.79, 20.46], [-2.46, 3.69, 22.0], [-1.45, 8.54, 21.84], [-1.08, 5.96, 22.59], [-4.12, 3.97, 22.59], [-0.95, 1.73, 24.43], [-3.58, 5.57, 23.29], [-0.68, 7.92, 24.42], [-0.85, 4.31, 25.67], [2.36, 5.38, 37.82], [0.76, 3.89, 37.3], [0.67, 1.45, 37.0], [-2.26, 11.24, 36.12], [-0.85, 3.38, 35.68], [2.4, 6.42, 34.82], [0.7, 2.08, 34.36], [-2.28, 10.53, 33.7], [-5.55, 6.85, 33.06], [-0.89, 2.53, 32.6], [2.37, 5.56, 31.7], [0.75, 3.82, 31.21], [0.69, 1.45, 30.6], [-2.26, 11.16, 29.91], [-0.86, 3.4, 29.43], [2.41, 6.4, 28.61], [0.7, 2.14, 28.15], [-2.28, 10.52, 27.26], [-5.52, 6.88, 27.0], [-0.89, 2.17, 26.3], [-0.82, 5.38, 37.82], [-2.42, 3.89, 37.3], [0.82, 7.51, 37.0], [0.77, 5.18, 36.12], [-0.7, 9.43, 35.68], [-0.78, 6.42, 34.82], [0.85, 8.14, 34.36], [0.76, 4.48, 33.7], [0.82, 6.85, 33.06], [-0.74, 8.59, 32.6], [-0.81, 5.56, 31.7], [-2.44, 3.82, 31.21], [0.83, 7.5, 30.61], [0.77, 5.1, 29.91], [-0.71, 9.45, 29.43], [-0.78, 6.39, 28.61], [0.85, 8.19, 28.17], [0.72, 4.47, 27.25], [0.84, 6.87, 27.04], [-0.73, 8.25, 26.33], [-4.01, 5.38, 37.82], [-2.27, 9.95, 37.3], [-2.37, 7.51, 37.0], [-2.41, 5.18, 36.12], [-3.89, 9.43, 35.68], [-3.97, 6.42, 34.82], [-2.34, 8.14, 34.36], [-2.43, 4.48, 33.7], [-2.36, 6.85, 33.06], [-3.92, 8.59, 32.6], [-4.0, 5.56, 31.7], [-2.29, 9.87, 31.21], [-2.35, 7.5, 30.6], [-2.41, 5.1, 29.91], [-3.89, 9.45, 29.42], [-3.96, 6.39, 28.6], [-2.34, 8.19, 28.16], [-2.44, 4.47, 27.26], [-2.36, 6.88, 27.0], [-3.92, 8.3, 26.34]], "largest_force_eV_per_A": 0.03}, "notes_on_the_results": {"warnings": ["The Fermi level has reached r²SCAN's own conduction band, whose carriers hold it back, so the barriers are less sure. The edges are read just behind the relaxed atoms.", "The joined cell has rearranged, moving an atom of F in BaNiF₆ by 3.3 Å, and another search could end elsewhere.", "The crystals have begun to react or mix, and the values include that. These atoms have lost at least half of their shortest bonds to their own crystal, and are bonded to the other: 5 F of BaNiF₆ (from Ni to Nb)."]}, "run_times": ["structure search with the learned potential PET-MAD and D3 (140 atoms): 822 s on 16 vCPUs (AMD EPYC).", "r²SCAN+rVV10 potentials and edges of a bulk crystal in our DFT code (8 atoms): 6 s on 16 vCPUs (AMD EPYC).", "HSE06 band edges of a bulk crystal in our DFT code (8 atoms): 9 s on 16 vCPUs (AMD EPYC).", "r²SCAN+rVV10 relaxation of a slab in our DFT code, 7 runs (60 to 140 atoms): 68 to 896 s each on 16 vCPUs (Intel Xeon).", "r²SCAN+rVV10 single point of a slab in our DFT code, 7 runs (60 to 140 atoms): 42 to 619 s each on 16 vCPUs (Intel Xeon)."]}